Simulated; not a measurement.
{"property": "nucleation of a metal on a surface: a small cluster, flat against heaped", "metal": "Ta", "atoms": 2, "substrate": "monolayer 1T-HfS₂", "series": ["Ta clusters on monolayer 1T-HfS₂, by the number of atoms", "Clusters of 2 atoms on monolayer 1T-HfS₂, by the metal", "Clusters of 2 Ta atoms, by the substrate"], "slab": "It's one free-standing layer. Its cell has 48 atoms.", "method": "Plane-wave PAW DFT, with a dipole correction, a 2×2 k-mesh and 0.03 eV of Gaussian smearing, from which the energies are extrapolated to none. r²SCAN+rVV10 (cutoff 450 eV) chose the structures. PBEsol (420 eV) and rev-vdW-DF2 (420 eV) relaxed those again wherever they give a value, with no wider search. Each of these has its own lattice constant. HSE06+D3(BJ) (420 eV) gives single points on r²SCAN+rVV10's structures. In the DFT code each final energy had a search for lower electronic states with collinear spins, which doesn't try every magnetic order. There is no spin–orbit, zero-point or thermal term, and no vibrations were calculated. The free atom is in each method's lowest state, which needn't be the real atom's.", "search": "The learned potentials PET-MAD-S v1.6.0 and PET-OMat-S v1.0.0 (with D3) and a third one relaxed 350 random, grown and altered starts, and any that split or came within 4.3 Å of its periodic image was dropped. r²SCAN+rVV10 at 450 eV on a 1×1 k-mesh shifted off Γ began to relax 14 of their low structures, and went on with 6, of which 5 had the full settings. A potential also chose some of the relaxations' steps, but every structure here ends on DFT's own forces (at most 0.06 eV/Å, or 0.08 in the other relaxed methods).", "definitions": "A cluster is heaped if an atom sits on top of others, or stands over 1.2 Å above one and clearly further from the slab, so an upright one counts. Any other is called flat, and can be tilted, puckered or even three-dimensional. Either may be a saddle. One under which a bond of the slab has parted counts apart, as reacted. Reactions, alloying and defects weren't searched for. But for their difference, the energies are of the lower of flat and heaped, and a positive binding is a gain.", "known_errors": "This method missed our own marks against measurements. In r²SCAN+rVV10, dimers' binding on metals had a median error of 47% (0.09 eV; always guessing the measured median gives 34%), too strong in 6 of 14, with the right sign in 10 of 11 changes over 0.1 eV. Lone atoms' binding, nearly all on metals, had a median error of 26% (0.53 eV; always guessing the measured median gives 15%), too strong in 21 of 26, with the right sign in 48 of 62 changes over 0.1 eV. Whether the flat cluster of six is the lower gave the observed wetting in 50 of 59 pairs, and wrongly said 'wets' in 9 and 'does not wet' in 0, while guessing that metals alone are wetted gets 50. No nitride, silica or passivated face was among these. A search of twice the effort from another seed, on 25 random pairs of this sort, ended over 0.1 eV lower for 8 of 129 structures and as much higher for 1 (by at most 1.2 eV, or 11% of that one's binding against free atoms). It found 6 forms that the first hadn't, and missed 3. With a denser mesh (and a metal one layer thicker) or a wider sheet, the binding per atom of 12 clusters of four against free atoms moved by at most 0.09 eV (2%). Heaped less flat moved by at most 0.11 eV (10% of its mean size), but for one case whose new search missed the lowest heap, by 2.0 eV.", "doubts": ["Some of these results are doubtful; see the notes after them."], "energies_eV": {"heaped less flat, for the whole cluster (positive if flat is lower)": {"r²SCAN+rVV10": 1.37, "PBEsol": 1.64, "rev-vdW-DF2": 1.25, "HSE06+D3(BJ)": 1.36}, "binding per atom, against lone adatoms": {"r²SCAN+rVV10": -0.39, "PBEsol": -0.53, "rev-vdW-DF2": -0.42, "HSE06+D3(BJ)": -0.51}, "binding of the last atom, against a lone adatom": {"r²SCAN+rVV10": -0.78, "PBEsol": -1.07, "rev-vdW-DF2": -0.84, "HSE06+D3(BJ)": -1.03}, "energy per atom over the bulk metal": {"r²SCAN+rVV10": 3.51, "PBEsol": 3.12, "rev-vdW-DF2": 3.2}, "binding per atom, against free atoms": {"r²SCAN+rVV10": 4.79, "PBEsol": 5.81, "rev-vdW-DF2": 5.05, "HSE06+D3(BJ)": 4.69}}, "agreement_on_the_sign": {"heaped less flat, for the whole cluster (positive if flat is lower)": "all 4 methods agree", "binding per atom, against lone adatoms": "all 4 methods agree"}, "reacted_over_the_lowest_intact_in_r²SCAN+rVV10_eV": -2.12, "structures_in_r²SCAN+rVV10": {"surface_cell_ang": [[14.53, 0.0], [7.27, 12.59]], "flat": {"shape": "a line", "raised_atoms": 0, "distances_between_neighbours_ang": [2.64], "each_atom's_nearest_in_the_slab_ang": ["S 2.35, S 2.38, S 2.65", "S 2.35, S 2.38, S 2.65"], "heights_over_the_clean_slab's_highest_atom_but_H_ang": [1.07, 1.07], "largest_move_of_a_slab_atom_but_H_ang": 0.38, "bader_charge_e": 1.79, "atoms'_Hirshfeld_moments_muB": [0.3, 0.3], "moment_of_the_cell_muB": 0.9, "work_function_eV": 4.31, "binding_within_the_cluster_lifted_off_and_frozen_eV": 2.89, "binding_of_that_frozen_cluster_to_the_slab_eV": 6.69, "distance_to_its_periodic_image_ang": 11.9, "atoms_from_its_middle_ang": ["Ta 0.66 1.14 0.00", "Ta -0.66 -1.14 0.00"], "nearest_slab_atoms_ang": ["S 1.36 -0.78 -1.15", "S -0.92 2.58 -1.06", "S -2.69 -0.49 -1.06", "S -0.71 -3.60 -0.98", "S 2.76 2.42 -0.98", "Hf -0.80 -1.58 -2.71", "Hf 0.97 1.48 -2.71"]}, "heaped": {"shape": "a line", "raised_atoms": 1, "distances_between_neighbours_ang": [2.37], "each_atom's_nearest_in_the_slab_ang": ["S 3.88", "S 2.39, S 2.39, S 2.39"], "heights_over_the_clean_slab's_highest_atom_but_H_ang": [3.35, 1.0], "largest_move_of_a_slab_atom_but_H_ang": 0.14, "bader_charge_e": 1.11, "atoms'_Hirshfeld_moments_muB": [1.6, 0.3], "moment_of_the_cell_muB": 2.0, "highest_filled_and_lowest_empty_level_on_the_mesh_from_the_vacuum_eV": [-4.64, -4.51], "binding_within_the_cluster_lifted_off_and_frozen_eV": 3.83, "binding_of_that_frozen_cluster_to_the_slab_eV": 4.38, "distance_to_its_periodic_image_ang": 14.5, "atoms_from_its_middle_ang": ["Ta 0.12 0.07 1.17", "Ta -0.12 -0.07 -1.17"], "nearest_slab_atoms_ang": ["S -2.04 -1.18 -2.08", "S 1.77 -1.20 -2.10", "S -0.15 2.14 -2.10", "Hf 1.69 0.97 -3.58", "Hf -1.94 0.98 -3.65", "Hf -0.12 -2.17 -3.65"]}, "reacted": {"shape": "a line", "distances_between_neighbours_ang": [2.66], "each_atom's_nearest_in_the_slab_ang": ["S 2.33, S 2.37, S 2.43", "S 2.34, S 2.47, S 2.52"], "heights_over_the_clean_slab's_highest_atom_but_H_ang": [0.87, 0.43], "slab_bonds_parted": {"Hf–S": 3}, "largest_move_of_a_slab_atom_but_H_ang": 2.57, "bader_charge_e": 1.84, "atoms'_Hirshfeld_moments_muB": [0.0, 0.0], "moment_of_the_cell_muB": 0.0, "highest_filled_and_lowest_empty_level_on_the_mesh_from_the_vacuum_eV": [-5.1, -4.98], "distance_to_its_periodic_image_ang": 11.9, "atoms_from_its_middle_ang": ["Ta -0.80 1.04 0.22", "Ta 0.80 -1.04 -0.22"], "nearest_slab_atoms_ang": ["S 0.39 -0.08 1.87", "S -2.79 0.13 -0.69", "S -1.01 3.34 -0.55", "S -0.85 -2.81 -0.72", "S 2.56 -2.73 -0.85", "Hf -0.98 -0.81 -2.45", "Hf 0.78 2.11 -1.97", "Hf 2.72 -0.84 -2.66", "Hf -2.75 2.25 -2.14"]}}, "states_in_HSE06+D3(BJ)": {"flat": {"moment_of_the_cell_muB": 1.0, "work_function_eV": 4.14}, "heaped": {"moment_of_the_cell_muB": 2.0, "highest_filled_and_lowest_empty_level_on_the_mesh_from_the_vacuum_eV": [-4.74, -4.33]}, "clean slab": {"band_edges_from_the_vacuum_on_a_3x3_mesh_through_Gamma_eV": [-7.02, -4.89]}, "D3's_part_of_heaped_less_flat_which_can_jump_with_coordination_eV": 0.2}, "lone_adatom": {"binding_against_the_free_atom_eV": {"r²SCAN+rVV10": 5.18, "PBEsol": 6.35, "rev-vdW-DF2": 5.47, "HSE06+D3(BJ)": 5.21}, "in_r²SCAN+rVV10": {"each_atom's_nearest_in_the_slab_ang": ["S 2.34, S 2.34, S 2.34"], "heights_over_the_clean_slab's_highest_atom_but_H_ang": [0.79], "largest_move_of_a_slab_atom_but_H_ang": 0.21, "bader_charge_e": 1.08, "atoms'_Hirshfeld_moments_muB": [0.4], "moment_of_the_cell_muB": 1.0, "highest_filled_and_lowest_empty_level_on_the_mesh_from_the_vacuum_eV": [-5.14, -4.99]}}, "free_atom's_unpaired_electrons": {"r²SCAN+rVV10": 3.0, "PBEsol": 3.0, "rev-vdW-DF2": 3.0, "HSE06+D3(BJ)": 3.0}, "bulk_metal_cohesive_energy_eV": {"r²SCAN+rVV10": 8.31, "PBEsol": 8.93, "rev-vdW-DF2": 8.26}, "clean_slab_in_r²SCAN+rVV10": {"band_edges_from_the_vacuum_on_a_3x3_mesh_through_Gamma_eV": [-6.71, -5.08]}, "notes_on_the_results": {"doubts": ["With 2 Ta a reacted structure lies lower in r²SCAN+rVV10, so the intact ones that the energies use are only metastable.", "The program questioned the state or energy of the flat cluster in HSE06+D3(BJ) (changed_filling)."]}, "run_times": ["relaxations with a learned potential, and not DFT, 4 runs (49 to 50 atoms): 1 to 10 s each on one shared H100.", "search for a cluster's structures on the learned potential PET-MAD-S v1.6.0, 2 runs (49 to 50 atoms): 124 to 277 s each on 8 vCPUs (AMD EPYC).", "search for a cluster's structures on the learned potential PET-OMat-S v1.0.0, 2 runs (49 to 50 atoms): 120 to 187 s each on 8 vCPUs (AMD EPYC).", "r²SCAN+rVV10 points of a first look at a cluster, in the DFT code, 6 runs (49 to 50 atoms): 208 to 561 s each on 8 vCPUs (AMD EPYC, AMD EPYC 9755, Intel Xeon).", "r²SCAN+rVV10 points of a first look at a cluster (first steps chosen on PET-MAD-S v1.6.0, corrected to them), in the DFT code, 7 runs (49 to 50 atoms): 201 to 850 s each on 8 vCPUs (AMD EPYC, AMD EPYC 9755, Intel Xeon).", "r²SCAN+rVV10 points of a first look at a cluster (first steps chosen on PET-OMat-S v1.0.0, corrected to them), in the DFT code, 9 runs (49 to 50 atoms): 212 to 591 s each on 8 vCPUs (AMD EPYC, AMD EPYC 9755, Intel Xeon).", "r²SCAN+rVV10 points that relax a cluster (first steps chosen on PET-MAD-S v1.6.0, corrected to them), in the DFT code, 3 runs (50 atoms): 226 to 1,729 s each on 8 vCPUs (AMD EPYC, Intel Xeon).", "r²SCAN+rVV10 points that relax a cluster, in the DFT code, 2 runs (49 to 50 atoms): 99 to 243 s each on 8 vCPUs (AMD EPYC, AMD EPYC 9755).", "r²SCAN+rVV10 points that relax a cluster (first steps chosen on PET-OMat-S v1.0.0, corrected to them), in the DFT code, 3 runs (49 to 50 atoms): 814 to 1,505 s each on 8 vCPUs (AMD EPYC, AMD EPYC 9755).", "r²SCAN+rVV10 points that relax a cluster, with the search for lower states (first steps chosen on PET-MAD-S v1.6.0, corrected to them), in the DFT code, 3 runs (50 atoms): 726 to 1,385 s each on 16 vCPUs (Intel Xeon, Intel Xeon 6975P-C).", "r²SCAN+rVV10 points that relax a cluster, with the search for lower states, in the DFT code, 2 runs (49 to 50 atoms): 682 to 1,174 s each on 16 vCPUs (AMD EPYC 9755, Intel Xeon).", "r²SCAN+rVV10 points that relax a cluster, with the search for lower states (first steps chosen on PET-OMat-S v1.0.0, corrected to them), in the DFT code (50 atoms): 973 s on 16 vCPUs (Intel Xeon 6975P-C).", "PBEsol points that relax a cluster, with the search for lower states, in the DFT code, 2 runs (49 to 50 atoms): 167 to 268 s each on 16 vCPUs (AMD EPYC).", "rev-vdW-DF2 points that relax a cluster, with the search for lower states, in the DFT code, 2 runs (49 to 50 atoms): 279 to 640 s each on 16 vCPUs (Intel Xeon).", "HSE06+D3(BJ) single point of a cluster on its slab, with the search for lower states, in the DFT code, 3 runs (49 to 50 atoms): 1,875 to 2,412 s each on 32 vCPUs (AMD EPYC, AMD EPYC 9755).", "r²SCAN+rVV10 single points of a cluster lifted off its slab, with the search for lower states, in the DFT code, 2 runs (2 atoms): 80 to 419 s each on 8 vCPUs (AMD EPYC).", "PBEsol points that relax a cluster, with the search for lower states (first steps chosen on PET-MAD-S v1.6.0, corrected to them), in the DFT code (50 atoms): 1,015 s on 16 vCPUs (Intel Xeon).", "rev-vdW-DF2 points that relax a cluster, with the search for lower states (first steps chosen on PET-MAD-S v1.6.0, corrected to them), in the DFT code (50 atoms): 911 s on 16 vCPUs (AMD EPYC 9755).", "r²SCAN+rVV10 scan of a sheet's lattice constant in the DFT code (3 atoms): 15 s on 8 vCPUs (AMD EPYC).", "r²SCAN+rVV10 relaxation of a clean slab (48 atoms): 117 s on 16 vCPUs (AMD EPYC).", "test of whether clusters break a slab's bonds, on the learned potential PET-MAD-S v1.6.0 (52 atoms): 56 s on 4 vCPUs (Intel Xeon).", "test of whether clusters break a slab's bonds, on the learned potential PET-OMat-S v1.0.0 (52 atoms): 55 s on 4 vCPUs (Intel Xeon).", "drawing of a cluster's random starts, 14 runs (49 to 54 atoms): 3 to 4 s each on 4 vCPUs (AMD EPYC, Intel Xeon).", "PBEsol scan of a sheet's lattice constant in the DFT code (3 atoms): 12 s on 8 vCPUs (AMD EPYC).", "PBEsol relaxation of a clean slab, 2 runs (48 atoms): 10 to 64 s each on 16 vCPUs (AMD EPYC).", "rev-vdW-DF2 scan of a sheet's lattice constant in the DFT code (3 atoms): 22 s on 8 vCPUs (AMD EPYC).", "rev-vdW-DF2 relaxation of a clean slab, 2 runs (48 atoms): 16 to 144 s each on 16 vCPUs (AMD EPYC).", "r²SCAN+rVV10 single point of a clean slab, with the search for lower states, in the DFT code (48 atoms): 104 s on 16 vCPUs (AMD EPYC).", "r²SCAN+rVV10 states of a free atom in the DFT code (1 atoms): 49 s on 8 vCPUs (AMD EPYC).", "r²SCAN+rVV10 relaxation of a bulk metal in the DFT code (1 atoms): 12 s on 8 vCPUs (AMD EPYC).", "r²SCAN+rVV10 single point of a clean slab, for its band edges, in the DFT code (48 atoms): 10 s on one H200.", "PBEsol single point of a clean slab, with the search for lower states, in the DFT code (48 atoms): 49 s on 16 vCPUs (AMD EPYC).", "PBEsol states of a free atom in the DFT code (1 atoms): 16 s on 8 vCPUs (AMD EPYC).", "PBEsol relaxation of a bulk metal in the DFT code (1 atoms): 8 s on 8 vCPUs (AMD EPYC).", "rev-vdW-DF2 single point of a clean slab, with the search for lower states, in the DFT code (48 atoms): 61 s on 16 vCPUs (AMD EPYC).", "rev-vdW-DF2 states of a free atom in the DFT code (1 atoms): 31 s on 8 vCPUs (AMD EPYC).", "rev-vdW-DF2 relaxation of a bulk metal in the DFT code (1 atoms): 11 s on 8 vCPUs (AMD EPYC).", "HSE06+D3(BJ) single point of a clean slab, with the search for lower states, in the DFT code (48 atoms): 37 s on one H200.", "HSE06+D3(BJ) states of a free atom in the DFT code (1 atoms): 51 s on 8 vCPUs (AMD EPYC).", "HSE06+D3(BJ) single point of a clean slab, for its band edges, in the DFT code (48 atoms): 12 s on one H200."]}